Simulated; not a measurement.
{"material": "Pmc2₁ AlGaN₂(010) [wurtzite (10-10)] on Cmcm CaPtO₃(001)", "family": "junctions of semiconductors and insulators", "design": {"substrate": "CaPtO3", "film": "AlGaN2", "fit": 1}, "method": "One abrupt interface between two stoichiometric slabs in vacuum, at 0 K, with the film strained to the substrate. Indices are on the axes of each space group's standard setting. Each crystal was relaxed beforehand in r²SCAN+rVV10 in VASP. The learned potential PET-MAD ranked its faces and endings, and with D3 chose the arrangement, and but for magnetic metals and some other magnets set the film's thinning and inner displacements and each slab's far face, which DFT holds as they are. r²SCAN+rVV10 in our DFT code (PAW, 480 eV, dipole correction) relaxed up to 6 Å on each side of the interface, and the same atoms of each slab alone, for up to three pairs of endings. The values are those of the pair with the highest work of separation less the cost of its two cuts, which is the potential's less what the bare slabs gain in DFT. A further search with PET-MAD and D3 then tried CaPtO₃(001) with further neutral cuts. Its best pair of endings was relaxed in the same way, with its next if that was within 0.5 J/m², unless the potential put them over 1.5 J/m² behind the first search's best. They're ranked against single points of the first search's leading pair on that build, whose relaxed bare film they use where they share it. In that ranking the cuts' costs are from the bare slabs' DFT energies. Any lead of under 0.4 J/m² then counts as a tie, as does one against a further pair that rests on the cost of a slab whose two faces are unlike. Band edges are those of the unstrained bulk crystals in HSE06, plus any spin–orbit shift, lined up by the atoms' potentials in each slab's middle, and followed to the interface along any field there. The spin–orbit shifts of CaPtO₃ and AlGaN₂ are from r²SCAN in VASP.", "check_against_measurements": {"summary": "The valence offsets were compared with published measurements on 103 pairs, whatever face was measured, and the conduction offsets on 40, many of them derived from measured gaps. They were 0.91 and 0.93 eV off (root mean square). Half of the valence offsets were within 0.38 eV, but 19 missed by over 1 eV, and the worst by 3.9 eV. Sorted afterwards, those with a face that is said to be made neutral by a partly filled plane, or with a warning of a field, did no better than predicting no change, and those with a gap of over 6 eV were about 1.2 eV off. The work and the dipole are unchecked. About a fifth of the library was added after this comparison: most of its magnets, ordered alloys and semimetals, every crystal of over 24 atoms, and those with Pr, Nd or a noble gas.", "properties": {"valence offset": {"bar": "missed, with a mean error in a change of 0.92 eV, against a bar of 0.35 and 1.76 for predicting no change", "least_change_taken_as_resolved": "0.95 eV"}, "conduction offset": {"bar": "missed, with a mean error in a change of 0.70 eV, against a bar of 0.35 and 1.42 for predicting no change", "least_change_taken_as_resolved": "0.95 eV"}}}, "known_limit": "Our DFT code often warns that a k-mesh, which is shifted off Γ, lacks the crystal's symmetry. For 107 bulk crystals with that warning, the HSE06 gaps were within 0.1 eV of VASP's. Its effect on the slabs is untested.", "warnings": ["Under this face, AlGaN₂'s ordered cell has planes with unlike shares of Ga and Al, where a random alloy's are alike. So its bare levels and the values belong to this ordering and ending, and needn't be the alloy's.", "AlGaN₂ is a small ordered cell, which stands for a crystal whose mixed atoms are usually disordered. Its gap and band edges may differ from a random one's by a few tenths of an eV.", "Nothing tests how far the two crystals would react in time, or whether this interface could be grown. Other faces, endings or oxygen contents can give very different values."], "caution": "Some of these results are doubtful; see the notes after them.", "substrate": {"formula": "CaPtO3", "space_group": "Cmcm", "lattice_lengths_A": [3.142, 9.849, 7.357], "face": "(001)", "cells_in_the_ending": 2, "outer_planes_before_relaxing": "O₂, Pt₂ at 0.3 Å, O₂ at 0.7 Å, Ca₂O₂ at 2.2 Å", "on_the_relaxed_bare_face": "each element's outermost atom lies at a depth of 0.0 Å for O, 0.4 Å for Pt and 2.0 Å for Ca", "hse06_gap_eV": 3.1, "r2scan_rvv10_gap_without_spin_orbit_coupling_eV": 1.64, "spin_orbit_coupling_included": true, "bare_ionisation_energy_eV": 7.62, "bare_electron_affinity_eV": 4.53}, "film": {"formula": "AlGaN2", "space_group": "Pmc2_1", "lattice_lengths_A": [3.141, 5.435, 5.088], "face": "(010)", "cells_in_the_ending": 1, "outer_planes_before_relaxing": "GaN, AlN at 0.9 Å, AlN at 2.7 Å", "on_the_relaxed_bare_face": "each element's outermost atom lies at a depth of 0.0 Å for N, 0.2 Å for Ga and 0.8 Å for Al", "note": "The lattice lengths are the unstrained crystal's, and the bare levels the strained film's.", "hse06_gap_eV": 4.39, "r2scan_rvv10_gap_without_spin_orbit_coupling_eV": 3.57, "spin_orbit_coupling_included": true, "bare_ionisation_energy_eV": 6.75, "bare_electron_affinity_eV": 2.36}, "fit": "4 cells of AlGaN₂(010) on 4 of CaPtO₃(001), with [100] along [100], in 61.9 Å² and 248 atoms; the film is strained by +0.0% and −3.2% in the plane and +1.0% along its normal", "values": {"valence_offset_eV": -0.38, "conduction_offset_eV": 0.91, "work_of_separation_J_per_m2": 3.69, "shortest_distance_across_A": 1.98, "interface_dipole_eV": -1.26, "alignment": "straddling (type I), with the lower conduction edge in CaPtO₃ and the higher valence edge in CaPtO₃"}, "standard_errors": {}, "definitions": {"valence_offset_eV": "The film's valence edge less the substrate's.", "conduction_offset_eV": "The film's conduction edge less the substrate's.", "work_of_separation_J_per_m2": "The energy to part the interface into two relaxed slabs, with the film still strained.", "shortest_distance_across_A": "The shortest distance between an atom of the substrate and one of the film.", "interface_dipole_eV": "How far joining raises the film's levels against the substrate's, from where a common vacuum level puts them."}, "search": ["the learned potential PET-MAD, with D3's dispersion, relaxed 32 placings in its first search and 32 more in its further one, and has a work of separation of 3.65 J/m² for the reported placing", "CaPtO₃ ends, before relaxing and in 2 cells of its face, in O₂, Pt₂ at 0.3 Å, O₂ at 0.7 Å, Ca₂O₂ at 2.2 Å", "AlGaN₂ ends, before relaxing and in one cell of its face, in GaN, AlN at 0.9 Å, AlN at 2.7 Å", "AlGaN₂'s indices are on its ordered cell's axes, and its (010) is the (10-10) face of its parent wurtzite"], "other_endings": ["in the same functional, on the earlier build, with CaPtO₃ ending in CaO, O₂ at 1.5 Å, Pt₂ at 1.8 Å, O₂ at 2.2 Å, which ranks 2.12 J/m² behind: valence offset +0.85 eV, conduction offset +2.14 eV, dipole +2.04 eV and work of separation 1.77 J/m², with a bare ionisation energy of 5.58 eV for CaPtO₃ and Ga–O nearest across (its joined cell's furthest atom, of Ca, moved 0.63 Å; less sure, for states deep in a bare slab's gap)", "in the potential alone with CaPtO₃ ending in Ca₂O₂, O₂ at 1.5 Å, Pt₂ at 1.8 Å, O₂ at 2.2 Å, from a further search, which ranks 0.74 J/m² behind there; it didn't go on to DFT"], "bonding": "shortest distance across 1.98 Å (Ga–O, the film's atom first); contacts within 1.17 times their covalent radii and 0.7 Å of both atoms' shortest: Ga–O 6.5 per nm² at 1.98 Å, N–Pt 6.5 per nm² at 2.11 Å", "structure": {"cell_A": [[-6.284, 0.0, 0.0], [-3.142, -9.849, 0.0], [0.0, 0.0, 56.0]], "symbols": "Ca O Ca O O O Pt Pt O O Ca O Ca O O O Pt Pt O O Ca O Ca O O O Pt Pt O O Ca O Ca O O O Pt Pt O O Ca O Ca O O O Pt Pt O O Ca O Ca O O O Pt Pt O O Ca O Ca O O O Pt Pt O O Ca O Ca O O O Pt Pt O O Ca O Ca O O O Pt Pt O O Ca O Ca O O O Pt Pt O O Ca O Ca O O O Pt Pt O O Ca O Ca O O O Pt Pt O O Ga N Al N N Al N Ga Ga N Al N N Al N Ga Ga N Al N N Al N Ga Ga N Al N N Al N Ga Ga N Al N N Al N Ga Ga N Al N N Al N Ga Ga N Al N N Al N Ga Ga N Al N N Al N Ga Ga N Al N N Al N Ga Ga N Al N N Al N Ga Ga N Al N N Al N Ga Ga N Al N N Al N Ga Ga N Al N N Al N Ga Ga N Al N N Al N Ga Ga N Al N N Al N Ga Ga N Al N N Al N Ga", "substrate_atoms": 120, "positions_from_the_learned_potential_A": [[-6.28, -2.59, 7.14], [-1.57, -4.09, 6.88], [-3.14, -2.59, 7.14], [-4.71, -4.09, 6.88], [-1.57, -1.19, 8.35], [-4.71, -1.19, 8.35], [-1.57, -4.86, 8.75], [-4.71, -4.86, 8.75], [-6.28, -3.63, 9.18], [-3.14, -3.63, 9.18], [-1.57, -2.44, 10.64], [-6.29, -0.81, 10.6], [-4.71, -2.44, 10.64], [-3.14, -0.81, 10.6], [-6.28, -3.65, 12.09], [-3.14, -3.65, 12.09], [-1.57, -4.92, 12.44], [-4.71, -4.92, 12.44], [-1.57, -1.27, 12.79], [-4.71, -1.27, 12.79], [-6.28, -2.45, 14.28], [-1.57, -4.11, 14.28], [-3.14, -2.45, 14.28], [-4.71, -4.11, 14.28], [-1.57, -1.27, 15.77], [-4.71, -1.27, 15.77], [-1.57, -4.92, 16.12], [-4.71, -4.92, 16.12], [-6.28, -3.65, 16.46], [-3.14, -3.65, 16.46], [-1.57, -2.47, 17.96], [-6.28, -0.82, 17.96], [-4.71, -2.47, 17.96], [-3.14, -0.82, 17.96], [-6.28, -3.65, 19.45], [-3.14, -3.65, 19.45], [-1.57, -4.92, 19.8], [-4.71, -4.92, 19.8], [-1.57, -1.27, 20.14], [-4.71, -1.27, 20.14], [-6.28, -2.45, 21.63], [-1.57, -4.11, 21.63], [-3.14, -2.45, 21.63], [-4.71, -4.11, 21.63], [-1.58, -1.27, 23.13], [-4.72, -1.27, 23.13], [-7.85, -4.93, 23.47], [-4.71, -4.92, 23.47], [-6.28, -3.66, 23.8], [-3.14, -3.66, 23.8], [-1.62, -2.46, 25.29], [-6.34, -0.81, 25.3], [-4.76, -2.46, 25.29], [-3.2, -0.81, 25.3], [-6.37, -3.65, 26.77], [-3.23, -3.65, 26.77], [-1.69, -4.89, 27.16], [-4.83, -4.89, 27.16], [-1.56, -1.29, 27.47], [-4.7, -1.29, 27.47], [-7.85, -7.51, 7.14], [-3.14, -9.01, 6.88], [-4.71, -7.51, 7.14], [-6.28, -9.01, 6.88], [-3.14, -6.11, 8.35], [-6.28, -6.11, 8.35], [-3.14, -9.79, 8.75], [-6.28, -9.79, 8.75], [-7.86, -8.56, 9.18], [-4.71, -8.56, 9.18], [-3.14, -7.36, 10.64], [-7.86, -5.73, 10.6], [-6.29, -7.36, 10.64], [-4.72, -5.73, 10.6], [-7.86, -8.58, 12.09], [-4.71, -8.58, 12.09], [0.0, 0.0, 12.44], [-3.14, 0.0, 12.44], [-3.14, -6.2, 12.79], [-6.28, -6.2, 12.79], [-7.86, -7.38, 14.28], [-3.14, -9.03, 14.28], [-4.71, -7.38, 14.28], [-6.28, -9.03, 14.28], [-3.14, -6.2, 15.77], [-6.28, -6.2, 15.77], [0.0, 0.0, 16.12], [-3.14, 0.0, 16.12], [-7.86, -8.58, 16.46], [-4.71, -8.58, 16.46], [-3.14, -7.4, 17.96], [-7.86, -5.74, 17.96], [-6.28, -7.4, 17.96], [-4.71, -5.74, 17.96], [-7.86, -8.58, 19.45], [-4.71, -8.58, 19.45], [0.0, 0.0, 19.8], [-3.14, 0.0, 19.8], [-3.14, -6.2, 20.14], [-6.28, -6.2, 20.14], [-7.86, -7.38, 21.63], [-3.14, -9.03, 21.63], [-4.71, -7.38, 21.63], [-6.28, -9.03, 21.63], [-3.13, -6.19, 23.13], [-6.28, -6.19, 23.13], [-0.01, -0.0, 23.47], [-3.15, -0.0, 23.47], [-7.86, -8.58, 23.8], [-4.72, -8.58, 23.8], [-3.1, -7.39, 25.29], [-7.8, -5.73, 25.3], [-6.24, -7.39, 25.29], [-4.66, -5.73, 25.3], [-7.77, -8.57, 26.77], [-4.63, -8.57, 26.77], [-9.31, -9.82, 27.16], [-6.17, -9.82, 27.16], [-3.16, -6.22, 27.47], [-6.3, -6.22, 27.47], [-2.36, -4.94, 48.9], [-2.36, -6.73, 49.12], [-7.07, -7.24, 48.32], [-7.07, -9.1, 48.2], [-7.07, -6.66, 46.47], [-7.07, -4.8, 46.38], [-8.64, -9.17, 45.54], [-2.36, -7.23, 45.52], [-2.36, -4.78, 43.67], [-2.36, -6.72, 43.65], [-7.07, -7.24, 42.76], [-7.07, -9.11, 42.72], [-7.07, -6.65, 40.98], [-7.07, -4.78, 40.94], [-8.64, -9.18, 40.05], [-2.36, -7.24, 40.03], [-2.36, -4.78, 38.18], [-2.36, -6.72, 38.16], [-7.07, -7.24, 37.27], [-7.07, -9.11, 37.23], [-7.07, -6.65, 35.49], [-7.07, -4.78, 35.45], [-8.64, -9.18, 34.56], [-2.36, -7.24, 34.54], [-2.31, -4.78, 32.7], [-2.4, -6.72, 32.68], [-7.13, -7.25, 31.79], [-7.13, -9.12, 31.74], [-7.21, -6.64, 30.03], [-6.93, -4.78, 29.96], [-8.84, -9.13, 29.09], [-2.52, -7.22, 29.06], [-5.5, -4.94, 48.9], [-5.5, -6.73, 49.12], [-3.93, -7.24, 48.32], [-3.93, -9.1, 48.2], [-3.93, -6.66, 46.47], [-3.93, -4.8, 46.38], [-5.5, -9.17, 45.54], [-5.5, -7.23, 45.52], [-5.5, -4.78, 43.67], [-5.5, -6.72, 43.65], [-3.93, -7.24, 42.76], [-3.93, -9.11, 42.72], [-3.93, -6.65, 40.98], [-3.93, -4.78, 40.94], [-5.5, -9.18, 40.05], [-5.5, -7.24, 40.03], [-5.5, -4.78, 38.18], [-5.5, -6.72, 38.16], [-3.93, -7.24, 37.27], [-3.93, -9.11, 37.23], [-3.93, -6.65, 35.49], [-3.93, -4.78, 35.45], [-5.5, -9.18, 34.56], [-5.5, -7.24, 34.54], [-5.46, -4.78, 32.7], [-5.55, -6.72, 32.68], [-3.99, -7.25, 31.79], [-3.99, -9.12, 31.74], [-4.07, -6.64, 30.03], [-3.79, -4.78, 29.96], [-5.7, -9.13, 29.09], [-5.66, -7.22, 29.06], [-2.36, -0.02, 48.9], [-2.36, -1.81, 49.12], [-0.78, -2.32, 48.32], [-7.07, -4.18, 48.2], [-0.79, -1.73, 46.47], [-3.93, -9.72, 46.38], [-2.36, -4.25, 45.54], [-2.36, -2.31, 45.52], [-5.5, -9.71, 43.67], [-2.36, -1.79, 43.65], [-0.79, -2.32, 42.76], [-7.07, -4.18, 42.72], [-0.79, -1.72, 40.98], [-3.93, -9.71, 40.94], [-2.36, -4.25, 40.05], [-2.36, -2.32, 40.03], [-5.5, -9.71, 38.18], [-2.36, -1.79, 38.16], [-0.79, -2.32, 37.27], [-7.07, -4.18, 37.23], [-0.79, -1.72, 35.49], [-3.93, -9.71, 35.45], [-2.36, -4.25, 34.56], [-2.36, -2.32, 34.54], [-5.55, -9.71, 32.7], [-2.31, -1.79, 32.68], [-7.01, -2.33, 31.79], [-7.01, -4.19, 31.74], [-0.65, -1.72, 30.03], [-4.07, -9.71, 29.96], [-2.17, -4.21, 29.09], [-2.2, -2.3, 29.05], [-5.5, -0.02, 48.9], [-5.5, -1.81, 49.12], [-3.93, -2.32, 48.32], [-3.93, -4.18, 48.2], [-3.93, -1.73, 46.47], [-7.07, -9.72, 46.38], [-5.5, -4.25, 45.54], [-5.5, -2.31, 45.52], [-8.64, -9.71, 43.67], [-5.5, -1.79, 43.65], [-3.93, -2.32, 42.76], [-3.93, -4.18, 42.72], [-3.93, -1.72, 40.98], [-7.07, -9.71, 40.94], [-5.5, -4.25, 40.05], [-5.5, -2.32, 40.03], [-8.64, -9.71, 38.18], [-5.5, -1.79, 38.16], [-3.93, -2.32, 37.27], [-3.93, -4.18, 37.23], [-3.93, -1.72, 35.49], [-7.07, -9.71, 35.45], [-5.5, -4.25, 34.56], [-5.5, -2.32, 34.54], [-8.69, -9.71, 32.7], [-5.46, -1.79, 32.68], [-3.87, -2.32, 31.79], [-3.87, -4.19, 31.74], [-3.79, -1.72, 30.03], [-7.21, -9.71, 29.96], [-5.31, -4.21, 29.09], [-5.34, -2.3, 29.05]], "relaxed_positions_A": [[-6.28, -2.59, 7.14], [-1.57, -4.09, 6.88], [-3.14, -2.59, 7.14], [-4.71, -4.09, 6.88], [-1.57, -1.19, 8.35], [-4.71, -1.19, 8.35], [-1.57, -4.86, 8.75], [-4.71, -4.86, 8.75], [-6.28, -3.63, 9.18], [-3.14, -3.63, 9.18], [-1.57, -2.44, 10.64], [-6.29, -0.81, 10.6], [-4.71, -2.44, 10.64], [-3.14, -0.81, 10.6], [-6.28, -3.65, 12.09], [-3.14, -3.65, 12.09], [-1.57, -4.92, 12.44], [-4.71, -4.92, 12.44], [-1.57, -1.27, 12.79], [-4.71, -1.27, 12.79], [-6.28, -2.45, 14.28], [-1.57, -4.11, 14.28], [-3.14, -2.45, 14.28], [-4.71, -4.11, 14.28], [-1.57, -1.27, 15.77], [-4.71, -1.27, 15.77], [-1.57, -4.92, 16.12], [-4.71, -4.92, 16.12], [-6.28, -3.65, 16.46], [-3.14, -3.65, 16.46], [-1.57, -2.47, 17.96], [-6.28, -0.82, 17.96], [-4.71, -2.47, 17.96], [-3.14, -0.82, 17.96], [-6.28, -3.65, 19.45], [-3.14, -3.65, 19.45], [-1.57, -4.92, 19.8], [-4.71, -4.92, 19.8], [-1.57, -1.27, 20.14], [-4.71, -1.27, 20.14], [-6.28, -2.45, 21.63], [-1.57, -4.11, 21.63], [-3.14, -2.45, 21.63], [-4.71, -4.11, 21.63], [-1.58, -1.27, 23.12], [-4.72, -1.27, 23.12], [-7.85, -4.93, 23.47], [-4.7, -4.93, 23.47], [-6.28, -3.66, 23.81], [-3.14, -3.66, 23.81], [-1.61, -2.47, 25.28], [-6.33, -0.81, 25.31], [-4.75, -2.47, 25.28], [-3.19, -0.81, 25.31], [-6.38, -3.68, 26.75], [-3.24, -3.67, 26.75], [-1.7, -4.9, 27.16], [-4.84, -4.9, 27.16], [-1.55, -1.3, 27.47], [-4.69, -1.3, 27.47], [-7.85, -7.51, 7.14], [-3.14, -9.01, 6.88], [-4.71, -7.51, 7.14], [-6.28, -9.01, 6.88], [-3.14, -6.11, 8.35], [-6.28, -6.11, 8.35], [-3.14, -9.79, 8.75], [-6.28, -9.79, 8.75], [-7.86, -8.56, 9.18], [-4.71, -8.56, 9.18], [-3.14, -7.36, 10.64], [-7.86, -5.73, 10.6], [-6.29, -7.36, 10.64], [-4.72, -5.73, 10.6], [-7.86, -8.58, 12.09], [-4.71, -8.58, 12.09], [0.0, 0.0, 12.44], [-3.14, 0.0, 12.44], [-3.14, -6.2, 12.79], [-6.28, -6.2, 12.79], [-7.86, -7.38, 14.28], [-3.14, -9.03, 14.28], [-4.71, -7.38, 14.28], [-6.28, -9.03, 14.28], [-3.14, -6.2, 15.77], [-6.28, -6.2, 15.77], [0.0, 0.0, 16.12], [-3.14, 0.0, 16.12], [-7.86, -8.58, 16.46], [-4.71, -8.58, 16.46], [-3.14, -7.4, 17.96], [-7.86, -5.74, 17.96], [-6.28, -7.4, 17.96], [-4.71, -5.74, 17.96], [-7.86, -8.58, 19.45], [-4.71, -8.58, 19.45], [0.0, 0.0, 19.8], [-3.14, 0.0, 19.8], [-3.14, -6.2, 20.14], [-6.28, -6.2, 20.14], [-7.86, -7.38, 21.63], [-3.14, -9.03, 21.63], [-4.71, -7.38, 21.63], [-6.28, -9.03, 21.63], [-3.13, -6.19, 23.12], [-6.28, -6.19, 23.12], [-0.01, -0.0, 23.47], [-3.15, -0.0, 23.47], [-7.86, -8.58, 23.81], [-4.72, -8.58, 23.81], [-3.11, -7.39, 25.28], [-7.81, -5.74, 25.31], [-6.25, -7.39, 25.28], [-4.67, -5.74, 25.31], [-7.76, -8.6, 26.75], [-4.62, -8.6, 26.75], [-9.3, -9.83, 27.16], [-6.16, -9.83, 27.16], [-3.17, -6.23, 27.47], [-6.31, -6.23, 27.47], [-2.36, -4.94, 48.92], [-2.36, -6.73, 49.14], [-7.07, -7.24, 48.34], [-7.07, -9.1, 48.22], [-7.07, -6.65, 46.49], [-7.07, -4.79, 46.4], [-8.64, -9.17, 45.56], [-2.36, -7.23, 45.54], [-2.36, -4.78, 43.69], [-2.36, -6.71, 43.67], [-7.07, -7.24, 42.78], [-7.07, -9.11, 42.74], [-7.07, -6.64, 41.0], [-7.07, -4.78, 40.96], [-8.64, -9.18, 40.07], [-2.36, -7.24, 40.05], [-2.36, -4.78, 38.2], [-2.36, -6.71, 38.18], [-7.07, -7.24, 37.29], [-7.07, -9.11, 37.25], [-7.07, -6.64, 35.51], [-7.07, -4.78, 35.47], [-8.64, -9.18, 34.58], [-2.36, -7.24, 34.56], [-2.31, -4.78, 32.72], [-2.41, -6.71, 32.7], [-7.13, -7.24, 31.81], [-7.14, -9.1, 31.76], [-7.22, -6.62, 30.04], [-6.93, -4.77, 29.97], [-8.84, -9.12, 29.09], [-2.53, -7.22, 29.06], [-5.5, -4.94, 48.92], [-5.5, -6.73, 49.14], [-3.93, -7.24, 48.34], [-3.93, -9.1, 48.22], [-3.93, -6.65, 46.49], [-3.93, -4.79, 46.4], [-5.5, -9.17, 45.56], [-5.5, -7.23, 45.54], [-5.5, -4.78, 43.69], [-5.5, -6.71, 43.67], [-3.93, -7.24, 42.78], [-3.93, -9.11, 42.74], [-3.93, -6.64, 41.0], [-3.93, -4.78, 40.96], [-5.5, -9.18, 40.07], [-5.5, -7.24, 40.05], [-5.5, -4.78, 38.2], [-5.5, -6.71, 38.18], [-3.93, -7.24, 37.29], [-3.93, -9.11, 37.25], [-3.93, -6.64, 35.51], [-3.93, -4.78, 35.47], [-5.5, -9.18, 34.58], [-5.5, -7.24, 34.56], [-5.45, -4.78, 32.72], [-5.55, -6.71, 32.7], [-3.99, -7.24, 31.81], [-3.99, -9.1, 31.76], [-4.08, -6.62, 30.04], [-3.78, -4.77, 29.97], [-5.7, -9.12, 29.09], [-5.67, -7.22, 29.06], [-2.36, -0.02, 48.92], [-2.36, -1.81, 49.14], [-0.79, -2.31, 48.34], [-7.07, -4.17, 48.22], [-0.79, -1.73, 46.49], [-3.93, -9.72, 46.4], [-2.36, -4.24, 45.56], [-2.36, -2.3, 45.54], [-5.5, -9.7, 43.69], [-2.36, -1.79, 43.67], [-0.79, -2.32, 42.78], [-7.07, -4.18, 42.74], [-0.79, -1.72, 41.0], [-3.93, -9.7, 40.96], [-2.36, -4.25, 40.07], [-2.36, -2.32, 40.05], [-5.5, -9.7, 38.2], [-2.36, -1.79, 38.18], [-0.79, -2.32, 37.29], [-7.07, -4.18, 37.25], [-0.79, -1.72, 35.51], [-3.93, -9.7, 35.47], [-2.36, -4.25, 34.58], [-2.36, -2.32, 34.56], [-5.55, -9.7, 32.72], [-2.31, -1.78, 32.7], [-7.01, -2.31, 31.81], [-7.01, -4.18, 31.76], [-0.64, -1.7, 30.04], [-4.07, -9.69, 29.97], [-2.16, -4.2, 29.09], [-2.18, -2.29, 29.06], [-5.5, -0.02, 48.92], [-5.5, -1.81, 49.14], [-3.93, -2.31, 48.34], [-3.93, -4.17, 48.22], [-3.93, -1.73, 46.49], [-7.07, -9.72, 46.4], [-5.5, -4.24, 45.56], [-5.5, -2.3, 45.54], [-8.64, -9.7, 43.69], [-5.5, -1.79, 43.67], [-3.93, -2.32, 42.78], [-3.93, -4.18, 42.74], [-3.93, -1.72, 41.0], [-7.07, -9.7, 40.96], [-5.5, -4.25, 40.07], [-5.5, -2.32, 40.05], [-8.64, -9.7, 38.2], [-5.5, -1.79, 38.18], [-3.93, -2.32, 37.29], [-3.93, -4.18, 37.25], [-3.93, -1.72, 35.51], [-7.07, -9.7, 35.47], [-5.5, -4.25, 34.58], [-5.5, -2.32, 34.56], [-8.69, -9.7, 32.72], [-5.45, -1.78, 32.7], [-3.87, -2.31, 31.81], [-3.87, -4.18, 31.76], [-3.78, -1.7, 30.04], [-7.22, -9.69, 29.97], [-5.3, -4.2, 29.09], [-5.33, -2.29, 29.06]], "largest_force_eV_per_A": 0.011}, "notes_on_the_results": {"warnings": ["Alone, the slab of CaPtO₃ has states deep in its gap, as a face that isn't fully reconstructed does. Its bare levels, the dipole and the work may therefore be far from a real surface's, and so may the line-up where the crystals hardly bond.", "The comparison with measurements was made on an earlier build than this pair's runs, and wasn't repeated on theirs."]}, "run_times": ["structure search with the learned potential PET-MAD and D3 (248 atoms): 405 s on 16 vCPUs (Intel Xeon).", "r²SCAN+rVV10 potentials and edges of a bulk crystal in our DFT code, 2 runs (8 to 10 atoms): 5 s each on 16 vCPUs (AMD EPYC).", "HSE06 band edges of a bulk crystal in our DFT code, 2 runs (8 to 10 atoms): 6 to 7 s each on 16 vCPUs (AMD EPYC).", "r²SCAN+rVV10 relaxation of a slab in our DFT code, 3 runs (120 to 248 atoms): 99 to 1,267 s each on 16 vCPUs (AMD EPYC).", "r²SCAN+rVV10 single point of a slab in our DFT code, 3 runs (120 to 248 atoms): 43 to 326 s each on 16 vCPUs (AMD EPYC).", "structure search with the learned potential PET-MAD and D3 (248 atoms): 627 s on 16 vCPUs (Intel Xeon).", "r²SCAN+rVV10 single point of a slab in our DFT code, 2 runs (248 atoms): 247 to 419 s each on 16 vCPUs (AMD EPYC, Intel Xeon).", "r²SCAN+rVV10 single point of a slab in our DFT code, 3 runs (120 to 128 atoms): 65 to 108 s each on 8 vCPUs (AMD EPYC).", "potentials and band edges of a bulk crystal in our DFT code, in r²SCAN+rVV10, 2 runs (8 to 10 atoms): 8 to 12 s each on 16 vCPUs (Intel Xeon).", "r²SCAN+rVV10 relaxation of a slab in our DFT code (248 atoms): 437 s on 32 vCPUs (AMD EPYC).", "r²SCAN+rVV10 relaxation of a slab in our DFT code (120 atoms): 329 s on 16 vCPUs (Intel Xeon).", "energies of bare slabs, with their faces cut and relaxed, in the learned potential PET-MAD with D3 (120 atoms): 36 s on 4 vCPUs (Intel Xeon).", "HSE06 band edges of CaPtO₃, at listed points and over the zone, in our DFT code (10 atoms): 29 s on 16 vCPUs (Intel Xeon).", "HSE06 band edges of AlGaN₂, at listed points and over the zone, in our DFT code (8 atoms): 20 s on 16 vCPUs (Intel Xeon)."]}